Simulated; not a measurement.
{"material": "P-31m Ta₂N(10-10) on Pnma SrCaSi(001)", "family": "metals on semiconductors and insulators", "design": {"substrate": "SrCaSi", "film": "Ta2N", "fit": 1}, "method": "One abrupt interface between two stoichiometric slabs in vacuum, at 0 K, with the film strained to the substrate. Indices are on the axes of each space group's standard setting. Each crystal was relaxed beforehand in r²SCAN+rVV10 in VASP. The learned potential PET-MAD ranked its faces and endings, and with D3 chose the arrangement, and but for magnetic metals and some other magnets set the film's thinning and inner displacements and each slab's far face, which DFT holds as they are. r²SCAN+rVV10 in our DFT code (PAW, 480 eV, dipole correction) relaxed up to 6 Å on each side of the interface, and the same atoms of each slab alone, for up to three pairs of endings. The values are those of the pair with the highest work of separation less the cost of its two cuts, which is the potential's less what the bare slabs gain in DFT. Band edges are those of the unstrained bulk crystals in HSE06, plus any spin–orbit shift from r²SCAN in VASP, lined up by the atoms' potentials in each slab's middle, and followed to the interface along any field there.", "check_against_measurements": {"summary": "The barriers were compared with published measurements on 249 pairs, whatever face was measured and with a pair's two barriers related by its measured gap, and were 0.45 eV off for electrons and 0.53 for holes (root mean square), with the largest misses on wide gaps. Their differences between two substrates under one metal beat predicting none, though for electrons only narrowly without the gaps of over 5 eV, but those between two metals on one substrate didn't: they were 0.44 eV off against 0.38, though 70% of those measured at 0.2 eV or more had the right sign. The works were compared with those of 62 pairs, mostly from liquid drops on ceramics or glass and then raised by 28% (the median by which the solid metals' calculated surface energies exceed their liquids' measured surface tensions), and were 0.76 J/m² too high on average, most of all on nitrides, SiC and diamond, and their differences were worse than predicting none (1.04 against 0.54 J/m²). The dipole is unchecked. Where two metals' barriers were calculated to differ by 0.65 eV or more, the measured difference was typically a third of that, so a ranking of metals is the calculation's, and may not hold in real contacts. The 25 electron barriers that were calculated at 0.6 eV or less, with 1.5 eV or more for holes, were 0.5 eV too low on average. About a fifth of the library was added after this comparison: most of its magnets, ordered alloys and semimetals, every crystal of over 24 atoms, and those with Pr, Nd or a noble gas. Eleven electron barriers with those metals, seven of them Cr's, were then 0.77 eV off, or 0.43 without Cr on BN, which was 2.2 eV too low. Three more were stopped unfinished.", "properties": {"electron barrier": {"bar": "missed, with an error in a change of substrate of 0.63 eV, against a bar of 0.40 and 1.31 for predicting no change", "least_change_taken_as_resolved": "0.65 eV"}, "hole barrier": {"bar": "missed, with an error in a change of substrate of 0.80 eV, against a bar of 0.40 and 1.71 for predicting no change", "least_change_taken_as_resolved": "0.8 eV"}}, "failed": {"a barrier's change between two metals on one substrate": "an error of 0.44 eV, against a bar of 0.40 and 0.38 for predicting no change", "work of separation": "an error in a change of 1.04 J/m², against a bar of 0.45 and 0.54 for predicting no change"}}, "known_limit": "Against measurements of liquid metals on crystals with a gap, this method's works of separation did worse than predicting no change. They are those of ideal, clean faces, and can be many times the measured ones, above all on diamond, SiC and nitrides.", "warnings": ["Nothing tests how far the two crystals would react in time, or whether this interface could be grown. Other faces, endings or oxygen contents can give very different values."], "caution": "Some of these results are doubtful; see the notes after them.", "substrate": {"formula": "SrCaSi", "space_group": "Pnma", "lattice_lengths_A": [8.066, 4.911, 9.105], "face": "(001)", "cells_in_the_ending": 1, "outer_planes_before_relaxing": "Sr, CaSi at 0.8 Å, CaSi at 2.5 Å", "on_the_relaxed_bare_face": "each element's outermost atom lies at a depth of 0.0 Å for Sr, 0.8 Å for Si and 0.8 Å for Ca", "hse06_gap_eV": 0.84, "r2scan_rvv10_gap_without_spin_orbit_coupling_eV": 0.67, "spin_orbit_coupling_included": true, "bare_ionisation_energy_eV": 2.72, "bare_electron_affinity_eV": 1.88}, "film": {"formula": "Ta2N", "space_group": "P-31m", "lattice_lengths_A": [5.279, 5.279, 4.923], "face": "(10-10)", "cells_in_the_ending": 1, "outer_planes_before_relaxing": "Ta₂N, Ta₂N at 1.5 Å", "on_the_relaxed_bare_face": "each element's outermost atom lies at a depth of 0.0 Å for N and 0.1 Å for Ta", "note": "The lattice lengths are the unstrained crystal's, and the bare levels the strained film's.", "bare_work_function_eV": 4.25}, "fit": "3 cells of Ta₂N(10-10) on 2 of SrCaSi(001), with [0001] along [010], in 79.2 Å² and 141 atoms; the film is strained by +1.9% and −0.2% in the plane and −0.5% along its normal", "values": {"electron_barrier_eV": 0.58, "hole_barrier_eV": 0.26, "work_of_separation_J_per_m2": 2.02, "shortest_distance_across_A": 2.49, "interface_dipole_eV": 1.79}, "standard_errors": {}, "definitions": {"electron_barrier_eV": "The substrate's conduction edge less the Fermi level.", "hole_barrier_eV": "The Fermi level less the substrate's valence edge.", "work_of_separation_J_per_m2": "The energy to part the interface into two relaxed slabs, with the film still strained.", "shortest_distance_across_A": "The shortest distance between an atom of the substrate and one of the film.", "interface_dipole_eV": "How far joining raises the film's levels against the substrate's, from where a common vacuum level puts them."}, "search": ["the learned potential PET-MAD, with D3's dispersion, relaxed 32 placings, and has a work of separation of 2.11 J/m² for this one", "SrCaSi ends, before relaxing and in one cell of its face, in Sr, CaSi at 0.8 Å, CaSi at 2.5 Å", "Ta₂N ends, before relaxing and in one cell of its face, in Ta₂N, Ta₂N at 1.5 Å"], "other_endings": [], "bonding": "shortest distance across 2.49 Å (N–Sr, the film's atom first); contacts within 1.17 times their covalent radii and 0.7 Å of both atoms' shortest: N–Sr 2.5 per nm² at 2.49–2.96 Å, N–Ca 2.5 per nm² at 2.49–2.52 Å, Ta–Si 6.3 per nm² at 2.54–3.19 Å, Ta–Sr 2.5 per nm² at 3.02–3.19 Å, Ta–Ca 3.8 per nm² at 3.15–3.73 Å", "structure": {"cell_A": [[4.911, 0.0, 0.0], [0.0, 16.132, 0.0], [0.0, 0.0, 50.4]], "symbols": "Sr Si Ca Ca Si Sr Sr Si Ca Ca Si Sr Sr Si Ca Ca Si Sr Sr Si Ca Ca Si Sr Sr Si Ca Ca Si Sr Sr Si Ca Ca Si Sr Sr Si Ca Ca Si Sr Sr Si Ca Ca Si Sr Sr Si Ca Ca Si Sr Sr Si Ca Ca Si Sr Ta Ta N Ta Ta N Ta Ta N Ta Ta N Ta Ta N Ta Ta N Ta Ta N Ta Ta N Ta Ta N Ta Ta N Ta Ta N Ta Ta N Ta Ta N Ta Ta N Ta Ta N Ta Ta N Ta Ta N Ta Ta N Ta Ta N Ta Ta N Ta Ta N Ta Ta N Ta Ta N Ta Ta N Ta Ta N Ta Ta N Ta Ta N", "substrate_atoms": 60, "positions_from_the_learned_potential_A": [[3.68, 3.73, 7.57], [1.23, 1.97, 8.38], [1.22, 7.08, 8.4], [3.68, 1.13, 9.85], [3.68, 6.14, 10.0], [1.23, 3.94, 10.78], [1.23, 7.95, 12.06], [3.68, 2.15, 12.74], [3.68, 5.22, 13.03], [1.23, 2.84, 14.38], [1.23, 5.91, 14.67], [3.68, 0.17, 15.33], [3.68, 4.21, 16.62], [1.23, 1.88, 17.29], [1.23, 6.87, 17.58], [3.68, 1.19, 18.93], [3.68, 6.19, 19.22], [1.23, 3.86, 19.89], [1.23, 7.89, 21.17], [3.68, 2.15, 21.84], [3.68, 5.22, 22.13], [1.23, 2.84, 23.48], [1.23, 5.91, 23.77], [3.69, 0.1, 24.7], [3.66, 4.24, 25.5], [1.23, 1.94, 26.43], [1.21, 6.97, 26.6], [3.69, 1.96, 28.24], [3.62, 6.08, 28.19], [1.17, 4.34, 28.67], [3.68, 11.8, 7.57], [1.23, 10.04, 8.38], [1.22, 15.15, 8.4], [3.68, 9.2, 9.85], [3.68, 14.21, 10.0], [1.23, 12.0, 10.78], [1.23, 16.01, 12.06], [3.68, 10.22, 12.74], [3.68, 13.29, 13.03], [1.23, 10.91, 14.38], [1.23, 13.98, 14.67], [3.68, 8.24, 15.33], [3.68, 12.27, 16.62], [1.23, 9.95, 17.29], [1.23, 14.94, 17.58], [3.68, 9.26, 18.93], [3.68, 14.25, 19.22], [1.23, 11.93, 19.89], [1.23, 15.96, 21.17], [3.68, 10.22, 21.84], [3.68, 13.29, 22.13], [1.23, 10.91, 23.48], [1.23, 13.98, 23.77], [3.67, 8.3, 24.43], [3.75, 12.31, 25.79], [1.19, 9.74, 26.1], [1.26, 15.41, 28.66], [3.77, 8.89, 28.49], [3.94, 13.0, 29.23], [1.38, 11.06, 28.62], [1.46, 7.54, 42.68], [3.49, 11.01, 42.69], [2.47, 9.28, 42.83], [3.73, 8.35, 41.33], [1.21, 10.2, 41.32], [0.02, 6.59, 41.4], [3.71, 11.09, 39.8], [1.23, 7.47, 39.8], [2.47, 9.28, 39.82], [1.24, 10.16, 38.28], [3.7, 8.39, 38.29], [2.47, 6.59, 38.28], [3.72, 11.07, 36.77], [1.21, 7.48, 36.77], [0.02, 9.28, 36.77], [3.71, 8.38, 35.23], [1.24, 10.14, 35.24], [2.47, 11.96, 35.28], [1.22, 7.47, 33.7], [3.72, 11.06, 33.8], [2.47, 9.26, 33.68], [3.75, 8.37, 32.15], [1.2, 10.15, 32.15], [0.02, 11.97, 32.28], [3.58, 11.09, 30.92], [1.47, 7.51, 30.71], [2.5, 9.33, 30.57], [1.46, 2.16, 42.68], [3.49, 5.64, 42.69], [2.47, 3.9, 42.83], [3.73, 2.98, 41.33], [1.21, 4.82, 41.32], [0.02, 1.21, 41.4], [3.71, 5.71, 39.8], [1.23, 2.09, 39.8], [2.47, 3.9, 39.82], [1.24, 4.79, 38.28], [3.7, 3.02, 38.29], [2.47, 1.21, 38.28], [3.72, 5.7, 36.77], [1.21, 2.11, 36.77], [0.02, 3.9, 36.77], [3.7, 3.03, 35.25], [1.23, 4.8, 35.24], [2.47, 6.6, 35.23], [1.22, 2.11, 33.8], [3.72, 5.72, 33.71], [2.48, 3.91, 33.7], [3.75, 2.99, 32.19], [1.17, 4.78, 32.19], [0.03, 6.6, 32.06], [3.52, 5.63, 30.74], [1.45, 2.02, 30.92], [2.45, 3.84, 30.73], [1.46, 12.92, 42.68], [3.49, 0.26, 42.69], [2.47, 14.66, 42.83], [3.73, 13.73, 41.33], [1.21, 15.58, 41.32], [0.02, 11.96, 41.4], [3.71, 0.34, 39.8], [1.23, 12.85, 39.8], [2.47, 14.66, 39.82], [1.24, 15.54, 38.28], [3.7, 13.77, 38.29], [2.47, 11.97, 38.28], [3.72, 0.32, 36.77], [1.21, 12.86, 36.77], [0.02, 14.66, 36.77], [3.71, 13.77, 35.27], [1.24, 15.55, 35.28], [2.47, 1.22, 35.28], [1.22, 12.85, 33.79], [3.7, 0.33, 33.78], [2.47, 14.65, 33.76], [3.73, 13.78, 32.24], [1.16, 15.53, 32.3], [0.01, 1.2, 32.24], [3.54, 0.26, 30.89], [1.35, 12.93, 30.91], [2.4, 14.7, 30.78]], "relaxed_positions_A": [[3.68, 3.73, 7.57], [1.23, 1.97, 8.38], [1.22, 7.08, 8.4], [3.68, 1.13, 9.85], [3.68, 6.14, 10.0], [1.23, 3.94, 10.78], [1.23, 7.95, 12.06], [3.68, 2.15, 12.74], [3.68, 5.22, 13.03], [1.23, 2.84, 14.38], [1.23, 5.91, 14.67], [3.68, 0.17, 15.33], [3.68, 4.21, 16.62], [1.23, 1.88, 17.29], [1.23, 6.87, 17.58], [3.68, 1.19, 18.93], [3.68, 6.19, 19.22], [1.23, 3.86, 19.89], [1.23, 7.89, 21.17], [3.68, 2.15, 21.84], [3.68, 5.22, 22.13], [1.23, 2.84, 23.48], [1.23, 5.91, 23.77], [3.68, 0.08, 24.71], [3.65, 4.22, 25.5], [1.24, 1.92, 26.48], [1.2, 6.96, 26.59], [3.7, 1.94, 28.26], [3.59, 6.04, 28.2], [1.15, 4.35, 28.71], [3.68, 11.8, 7.57], [1.23, 10.04, 8.38], [1.22, 15.15, 8.4], [3.68, 9.2, 9.85], [3.68, 14.21, 10.0], [1.23, 12.0, 10.78], [1.23, 16.01, 12.06], [3.68, 10.22, 12.74], [3.68, 13.29, 13.03], [1.23, 10.91, 14.38], [1.23, 13.98, 14.67], [3.68, 8.24, 15.33], [3.68, 12.27, 16.62], [1.23, 9.95, 17.29], [1.23, 14.94, 17.58], [3.68, 9.26, 18.93], [3.68, 14.25, 19.22], [1.23, 11.93, 19.89], [1.23, 15.96, 21.17], [3.68, 10.22, 21.84], [3.68, 13.29, 22.13], [1.23, 10.91, 23.48], [1.23, 13.98, 23.77], [3.66, 8.29, 24.41], [3.75, 12.32, 25.76], [1.17, 9.71, 26.1], [1.29, 15.48, 28.7], [3.74, 8.85, 28.54], [3.91, 13.02, 29.2], [1.37, 11.17, 28.54], [1.46, 7.58, 42.73], [3.49, 11.05, 42.73], [2.47, 9.32, 42.87], [3.74, 8.39, 41.37], [1.21, 10.23, 41.37], [0.02, 6.62, 41.44], [3.72, 11.13, 39.84], [1.24, 7.5, 39.84], [2.48, 9.32, 39.86], [1.25, 10.2, 38.33], [3.71, 8.43, 38.33], [2.48, 6.63, 38.32], [3.73, 11.11, 36.81], [1.22, 7.52, 36.81], [0.02, 9.32, 36.81], [3.72, 8.42, 35.28], [1.24, 10.19, 35.28], [2.48, 12.0, 35.32], [1.24, 7.51, 33.72], [3.72, 11.11, 33.8], [2.48, 9.31, 33.74], [3.73, 8.42, 32.18], [1.2, 10.18, 32.17], [0.03, 12.02, 32.29], [3.58, 11.18, 30.92], [1.43, 7.57, 30.81], [2.47, 9.38, 30.62], [1.46, 2.2, 42.73], [3.49, 5.67, 42.73], [2.47, 3.94, 42.87], [3.74, 3.01, 41.37], [1.21, 4.86, 41.37], [0.02, 1.25, 41.44], [3.72, 5.75, 39.84], [1.24, 2.13, 39.84], [2.48, 3.94, 39.86], [1.25, 4.82, 38.33], [3.71, 3.05, 38.33], [2.48, 1.25, 38.32], [3.73, 5.73, 36.81], [1.22, 2.14, 36.81], [0.02, 3.94, 36.81], [3.71, 3.07, 35.3], [1.23, 4.84, 35.28], [2.47, 6.63, 35.28], [1.24, 2.15, 33.79], [3.72, 5.75, 33.74], [2.48, 3.95, 33.76], [3.75, 3.06, 32.2], [1.2, 4.82, 32.2], [0.01, 6.63, 32.13], [3.56, 5.69, 30.77], [1.41, 2.05, 30.91], [2.46, 3.88, 30.78], [1.46, 12.95, 42.73], [3.49, 0.3, 42.73], [2.47, 14.69, 42.87], [3.74, 13.77, 41.37], [1.21, 15.61, 41.37], [0.02, 12.0, 41.44], [3.72, 0.37, 39.84], [1.24, 12.88, 39.84], [2.48, 14.69, 39.86], [1.25, 15.58, 38.33], [3.71, 13.81, 38.33], [2.48, 12.01, 38.32], [3.73, 0.36, 36.81], [1.22, 12.9, 36.81], [0.02, 14.69, 36.81], [3.72, 13.8, 35.32], [1.25, 15.58, 35.32], [2.48, 1.26, 35.32], [1.24, 12.88, 33.8], [3.72, 0.38, 33.81], [2.49, 14.69, 33.82], [3.73, 13.82, 32.28], [1.2, 15.58, 32.3], [0.03, 1.25, 32.28], [3.58, 0.3, 30.95], [1.36, 12.98, 30.95], [2.45, 14.74, 30.82]], "largest_force_eV_per_A": 0.04}, "notes_on_the_results": {"warnings": ["The joined cell has rearranged, moving an atom of Ca in SrCaSi by 2.1 Å, and another search could end elsewhere."]}, "run_times": ["structure search with the learned potential PET-MAD and D3 (141 atoms): 149 s on 16 vCPUs (Intel Xeon).", "r²SCAN+rVV10 potentials and edges of a bulk crystal in our DFT code (12 atoms): 6 s on 16 vCPUs (AMD EPYC).", "HSE06 band edges of a bulk crystal in our DFT code (12 atoms): 9 s on 16 vCPUs (AMD EPYC).", "r²SCAN+rVV10 relaxation of a slab in our DFT code, 3 runs (60 to 141 atoms): 51 to 794 s each on 16 vCPUs (AMD EPYC).", "r²SCAN+rVV10 single point of a slab in our DFT code, 3 runs (60 to 141 atoms): 42 to 755 s each on 16 vCPUs (AMD EPYC, Intel Xeon)."]}